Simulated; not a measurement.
{"formula": "Sc3Ru3SiAs2", "space_group": "P-62m", "property": "Bader charges", "method": {"name": "r²SCAN, with Bader's analysis of the density", "program": "our DFT code", "known_error": "In our tests on over 100 crystals, our DFT code's and VASP's mean charges of an element differed by 0.01 e in the median, and by about 0.3 e at most, in perchlorates, where our DFT code's match a calculation with all the electrons."}, "notes": ["A Bader charge is not an oxidation state: in a salt it's usually smaller, and in an alloy it also counts how the atoms share the space.", "Our own script averages the atoms' charges, and gives any maximum of the density on a bond between two like atoms of a non-metal or metalloid to those atoms.", "Electrons between the atoms, as in an electride, count as an atom's unless the density has a maximum there."], "values": {"mean_charges_e": {"Sc": 1.61, "Ru": -0.82, "Si": 0.26, "As": -1.31}, "mean_basin_volumes_Å3": {"Sc": 10.2, "Ru": 19.2, "Si": 12.0, "As": 21.2}}, "structure": {"cell": {"a": 6.746, "c": 3.615}, "sites": [["Sc", "3f", 0.4045, 0, 0], ["Ru", "3g", 0.7582, 0, 0.5], ["Si", "1a", 0, 0, 0], ["As", "2d", "1/3", "2/3", 0.5]], "relaxed_in": "r²SCAN", "starting_structure": "a guess, made by putting other elements into another crystal's structure, and relaxing or resizing it with learned potentials"}, "ground_state": {"method": "r²SCAN", "program": "our DFT code", "energy_above_hull_meV_per_atom": 0, "magnetic_order": "none"}, "run_times": {"this_property": ["Our DFT code, r²SCAN single point with Bader charges (9 atoms, 896 k-points): 27 s on 4 vCPUs (Intel Xeon)."]}}